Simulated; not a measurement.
{"material": "Pm-3m HfRu(110) on I4/mmm BaO₂(001)", "family": "metals on semiconductors and insulators", "design": {"substrate": "BaO2", "film": "HfRu", "fit": 1}, "method": "One abrupt interface between two stoichiometric slabs in vacuum, at 0 K, with the film strained to the substrate. Indices are on the axes of each space group's standard setting. Each crystal was relaxed beforehand in r²SCAN+rVV10 in VASP. The learned potential PET-MAD ranked its faces and endings, and with D3 chose the arrangement, and but for magnetic metals and some other magnets set the film's thinning and inner displacements and each slab's far face, which DFT holds as they are. r²SCAN+rVV10 in our DFT code (PAW, 480 eV, dipole correction) relaxed up to 6 Å on each side of the interface, and the same atoms of each slab alone, for up to three pairs of endings. The values are those of the pair with the highest work of separation less the cost of its two cuts, which is the potential's less what the bare slabs gain in DFT. Band edges are those of the unstrained bulk crystals in HSE06, plus any spin–orbit shift from r²SCAN in VASP, lined up by the atoms' potentials in each slab's middle, and followed to the interface along any field there.", "check_against_measurements": {"summary": "The barriers were compared with published measurements on 249 pairs, whatever face was measured and with a pair's two barriers related by its measured gap, and were 0.45 eV off for electrons and 0.53 for holes (root mean square), with the largest misses on wide gaps. Their differences between two substrates under one metal beat predicting none, though for electrons only narrowly without the gaps of over 5 eV, but those between two metals on one substrate didn't: they were 0.44 eV off against 0.38, though 70% of those measured at 0.2 eV or more had the right sign. The works were compared with those of 62 pairs, mostly from liquid drops on ceramics or glass and then raised by 28% (the median by which the solid metals' calculated surface energies exceed their liquids' measured surface tensions), and were 0.76 J/m² too high on average, most of all on nitrides, SiC and diamond, and their differences were worse than predicting none (1.04 against 0.54 J/m²). The dipole is unchecked. Where two metals' barriers were calculated to differ by 0.65 eV or more, the measured difference was typically a third of that, so a ranking of metals is the calculation's, and may not hold in real contacts. The 25 electron barriers that were calculated at 0.6 eV or less, with 1.5 eV or more for holes, were 0.5 eV too low on average. About a fifth of the library was added after this comparison: most of its magnets, ordered alloys and semimetals, every crystal of over 24 atoms, and those with Pr, Nd or a noble gas. Eleven electron barriers with those metals, seven of them Cr's, were then 0.77 eV off, or 0.43 without Cr on BN, which was 2.2 eV too low. Three more were stopped unfinished.", "properties": {"electron barrier": {"bar": "missed, with an error in a change of substrate of 0.63 eV, against a bar of 0.40 and 1.31 for predicting no change", "least_change_taken_as_resolved": "0.65 eV"}, "hole barrier": {"bar": "missed, with an error in a change of substrate of 0.80 eV, against a bar of 0.40 and 1.71 for predicting no change", "least_change_taken_as_resolved": "0.8 eV"}}, "failed": {"a barrier's change between two metals on one substrate": "an error of 0.44 eV, against a bar of 0.40 and 0.38 for predicting no change", "work of separation": "an error in a change of 1.04 J/m², against a bar of 0.45 and 0.54 for predicting no change"}}, "known_limit": "Against measurements of liquid metals on crystals with a gap, this method's works of separation did worse than predicting no change. They are those of ideal, clean faces, and can be many times the measured ones, above all on diamond, SiC and nitrides. Our DFT code often warns that a k-mesh, which is shifted off Γ, lacks the crystal's symmetry. For 107 bulk crystals with that warning, the HSE06 gaps were within 0.1 eV of VASP's. Its effect on the slabs is untested.", "warnings": ["Nothing tests how far the two crystals would react in time, or whether this interface could be grown. Other faces, endings or oxygen contents can give very different values."], "caution": "Some of these results are doubtful; see the notes after them.", "substrate": {"formula": "BaO2", "space_group": "I4/mmm", "lattice_lengths_A": [3.79, 3.79, 6.813], "face": "(001)", "cells_in_the_ending": 1, "outer_planes_before_relaxing": "O, Ba at 0.7 Å, O at 1.5 Å", "on_the_relaxed_bare_face": "each element's outermost atom lies at a depth of 0.0 Å for O and 0.8 Å for Ba", "hse06_gap_eV": 3.86, "r2scan_rvv10_gap_without_spin_orbit_coupling_eV": 2.68, "spin_orbit_coupling_included": true, "bare_ionisation_energy_eV": 5.54, "bare_electron_affinity_eV": 1.68}, "film": {"formula": "HfRu", "space_group": "Pm-3m", "lattice_lengths_A": [3.219, 3.219, 3.219], "face": "(110)", "cells_in_the_ending": 1, "outer_planes_before_relaxing": "HfRu, HfRu at 2.3 Å", "on_the_relaxed_bare_face": "each element's outermost atom lies at a depth of 0.0 Å for Hf and 0.2 Å for Ru", "note": "The lattice lengths are the unstrained crystal's, and the bare levels the strained film's.", "bare_work_function_eV": 4.52}, "fit": "6 cells of HfRu(110) on 6 of BaO₂(001), with [1-12] along [100], in 86.2 Å² and 180 atoms; the film is strained by +2.0% and −3.9% in the plane and +0.7% along its normal", "values": {"electron_barrier_eV": 3.16, "hole_barrier_eV": 0.7, "work_of_separation_J_per_m2": 4.94, "shortest_distance_across_A": 1.99, "interface_dipole_eV": -0.32}, "standard_errors": {}, "definitions": {"electron_barrier_eV": "The substrate's conduction edge less the Fermi level.", "hole_barrier_eV": "The Fermi level less the substrate's valence edge.", "work_of_separation_J_per_m2": "The energy to part the interface into two relaxed slabs, with the film still strained.", "shortest_distance_across_A": "The shortest distance between an atom of the substrate and one of the film.", "interface_dipole_eV": "How far joining raises the film's levels against the substrate's, from where a common vacuum level puts them."}, "search": ["the learned potential PET-MAD, with D3's dispersion, relaxed 32 placings, and has a work of separation of 5.06 J/m² for this one", "BaO₂ ends, before relaxing and in one cell of its face, in O, Ba at 0.7 Å, O at 1.5 Å", "HfRu ends, before relaxing and in one cell of its face, in HfRu, HfRu at 2.3 Å"], "other_endings": [], "bonding": "shortest distance across 1.99 Å (Hf–O, the film's atom first); contacts within 1.17 times their covalent radii and 0.7 Å of both atoms' shortest: Hf–O 12.8 per nm² at 1.99–2.05 Å, Ru–O 8.1 per nm² at 2.11–2.17 Å", "structure": {"cell_A": [[7.581, 0.0, 0.0], [0.0, 11.371, 0.0], [0.0, 0.0, 46.08]], "symbols": "O Ba O O Ba O O Ba O O Ba O O Ba O O Ba O O Ba O O Ba O O Ba O O Ba O O Ba O O Ba O O Ba O O Ba O O Ba O O Ba O O Ba O O Ba O O Ba O O Ba O O Ba O O Ba O O Ba O O Ba O O Ba O O Ba O O Ba O O Ba O O Ba O O Ba O O Ba O O Ba O O Ba O O Ba O O Ba O O Ba O Hf Ru Hf Ru Hf Ru Hf Ru Hf Ru Hf Ru Hf Ru Hf Ru Hf Ru Hf Ru Hf Ru Hf Ru Hf Ru Hf Ru Hf Ru Hf Ru Hf Ru Hf Ru Hf Ru Hf Ru Hf Ru Hf Ru Hf Ru Hf Ru Hf Ru Hf Ru Hf Ru Hf Ru Hf Ru Hf Ru Hf Ru Hf Ru Hf Ru Hf Ru Hf Ru Hf Ru", "substrate_atoms": 108, "positions_from_the_learned_potential_A": [[3.79, 3.78, 6.5], [1.89, 1.88, 7.26], [7.57, 11.36, 8.0], [1.89, 1.9, 9.9], [7.58, 11.36, 10.64], [1.9, 1.9, 11.38], [3.79, 3.79, 13.3], [1.9, 1.9, 14.04], [0.0, 0.0, 14.78], [1.9, 1.9, 16.7], [0.0, 0.0, 17.45], [1.9, 1.9, 18.19], [3.79, 3.79, 20.11], [1.9, 1.89, 20.99], [0.0, 11.37, 21.56], [1.89, 1.91, 23.64], [0.06, 11.37, 24.08], [2.85, 3.34, 26.77], [3.79, 7.57, 6.5], [1.89, 5.67, 7.26], [7.57, 3.78, 8.0], [1.89, 5.69, 9.9], [7.58, 3.78, 10.64], [1.9, 5.69, 11.38], [3.79, 7.58, 13.3], [1.9, 5.69, 14.04], [0.0, 3.79, 14.78], [1.9, 5.69, 16.7], [0.0, 3.79, 17.45], [1.9, 5.69, 18.19], [3.79, 7.58, 20.11], [1.88, 5.69, 21.0], [7.58, 3.79, 21.56], [1.9, 5.69, 23.64], [7.52, 3.77, 24.15], [3.67, 7.61, 26.83], [3.79, 11.36, 6.5], [1.89, 9.46, 7.26], [7.57, 7.57, 8.0], [1.89, 9.48, 9.9], [7.58, 7.57, 10.64], [1.9, 9.48, 11.38], [3.79, 11.37, 13.3], [1.9, 9.48, 14.04], [0.0, 7.58, 14.78], [1.9, 9.48, 16.7], [0.0, 7.58, 17.45], [1.9, 9.48, 18.19], [3.79, 11.37, 20.11], [1.91, 9.47, 20.98], [7.57, 7.59, 21.56], [1.91, 9.46, 23.6], [0.01, 7.6, 24.1], [3.75, 10.64, 26.81], [7.58, 3.78, 6.5], [5.68, 1.88, 7.26], [3.78, 11.36, 8.0], [5.68, 1.9, 9.9], [3.79, 11.36, 10.64], [5.69, 1.9, 11.38], [7.58, 3.79, 13.3], [5.69, 1.9, 14.04], [3.79, 0.0, 14.78], [5.69, 1.9, 16.7], [3.79, 0.0, 17.45], [5.69, 1.9, 18.19], [7.58, 3.79, 20.11], [5.68, 1.89, 21.0], [3.8, 0.0, 21.56], [5.69, 1.9, 23.67], [3.81, 11.35, 24.15], [6.26, 3.9, 26.78], [7.58, 7.57, 6.5], [5.68, 5.67, 7.26], [3.78, 3.78, 8.0], [5.68, 5.69, 9.9], [3.79, 3.78, 10.64], [5.69, 5.69, 11.38], [7.58, 7.58, 13.3], [5.69, 5.69, 14.04], [3.79, 3.79, 14.78], [5.69, 5.69, 16.7], [3.79, 3.79, 17.45], [5.69, 5.69, 18.19], [7.58, 7.58, 20.11], [5.69, 5.68, 20.99], [3.79, 3.8, 21.56], [5.71, 5.68, 23.66], [3.73, 3.8, 24.09], [0.26, 7.1, 26.8], [7.58, 11.36, 6.5], [5.68, 9.46, 7.26], [3.78, 7.57, 8.0], [5.68, 9.48, 9.9], [3.79, 7.57, 10.64], [5.69, 9.48, 11.38], [7.58, 11.37, 13.3], [5.69, 9.48, 14.04], [3.79, 7.58, 14.78], [5.69, 9.48, 16.7], [3.79, 7.58, 17.45], [5.69, 9.48, 18.19], [7.58, 11.37, 20.11], [5.68, 9.48, 20.98], [3.81, 7.58, 21.56], [5.7, 9.5, 23.72], [3.81, 7.56, 24.09], [1.02, 0.24, 26.76], [5.81, 1.69, 39.58], [5.81, 4.52, 39.35], [4.55, 3.58, 37.26], [7.07, 2.63, 37.22], [5.8, 1.69, 34.92], [5.8, 4.53, 34.92], [4.54, 3.58, 32.62], [7.07, 2.63, 32.65], [5.79, 1.7, 30.32], [5.81, 4.51, 30.36], [4.55, 3.57, 27.87], [7.11, 2.6, 28.25], [5.81, 7.37, 39.58], [5.81, 10.21, 39.35], [4.55, 9.27, 37.26], [7.07, 8.32, 37.22], [5.8, 7.37, 34.92], [5.8, 10.22, 34.92], [4.54, 9.27, 32.61], [7.07, 8.32, 32.66], [5.82, 7.36, 30.3], [5.79, 10.22, 30.37], [4.54, 9.16, 27.87], [7.02, 8.45, 28.23], [0.76, 3.58, 39.58], [0.76, 6.42, 39.35], [7.07, 5.48, 37.26], [2.02, 4.53, 37.22], [0.75, 3.58, 34.92], [0.75, 6.43, 34.92], [7.07, 5.48, 32.61], [2.01, 4.52, 32.67], [0.75, 3.59, 30.3], [0.74, 6.44, 30.36], [7.04, 5.5, 27.8], [1.96, 4.62, 28.26], [0.76, 9.27, 39.58], [0.76, 0.73, 39.35], [7.07, 11.16, 37.26], [2.02, 10.21, 37.22], [0.75, 9.27, 34.92], [0.75, 0.74, 34.92], [7.07, 11.16, 32.62], [2.01, 10.22, 32.65], [0.75, 9.26, 30.31], [0.74, 0.71, 30.32], [7.06, 11.2, 28.02], [2.06, 10.3, 28.17], [3.28, 5.48, 39.58], [3.28, 8.31, 39.35], [2.02, 7.37, 37.26], [4.54, 6.42, 37.22], [3.28, 5.48, 34.92], [3.28, 8.32, 34.92], [2.01, 7.37, 32.62], [4.54, 6.43, 32.65], [3.27, 5.47, 30.32], [3.28, 8.33, 30.32], [1.97, 7.35, 27.88], [4.57, 6.32, 28.27], [3.28, 11.16, 39.58], [3.28, 2.63, 39.35], [2.02, 1.69, 37.26], [4.54, 0.74, 37.22], [3.28, 11.16, 34.92], [3.28, 2.63, 34.92], [2.02, 1.69, 32.61], [4.54, 0.74, 32.66], [3.28, 11.18, 30.3], [3.28, 2.64, 30.33], [1.97, 1.77, 27.75], [4.44, 0.71, 28.18]], "relaxed_positions_A": [[3.79, 3.78, 6.5], [1.89, 1.88, 7.26], [7.57, 11.36, 8.0], [1.89, 1.9, 9.9], [7.58, 11.36, 10.64], [1.9, 1.9, 11.38], [3.79, 3.79, 13.3], [1.9, 1.9, 14.04], [0.0, 0.0, 14.78], [1.9, 1.9, 16.7], [0.0, 0.0, 17.45], [1.9, 1.9, 18.19], [3.79, 3.79, 20.11], [1.89, 1.89, 20.91], [-0.0, 11.37, 21.57], [1.87, 1.9, 23.76], [0.05, 11.36, 24.08], [2.87, 3.32, 26.78], [3.79, 7.57, 6.5], [1.89, 5.67, 7.26], [7.57, 3.78, 8.0], [1.89, 5.69, 9.9], [7.58, 3.78, 10.64], [1.9, 5.69, 11.38], [3.79, 7.58, 13.3], [1.9, 5.69, 14.04], [0.0, 3.79, 14.78], [1.9, 5.69, 16.7], [0.0, 3.79, 17.45], [1.9, 5.69, 18.19], [3.79, 7.58, 20.11], [1.89, 5.68, 20.92], [7.58, 3.79, 21.58], [1.88, 5.67, 23.73], [7.52, 3.77, 24.12], [3.7, 7.65, 26.83], [3.79, 11.36, 6.5], [1.89, 9.46, 7.26], [7.57, 7.57, 8.0], [1.89, 9.48, 9.9], [7.58, 7.57, 10.64], [1.9, 9.48, 11.38], [3.79, 11.37, 13.3], [1.9, 9.48, 14.04], [0.0, 7.58, 14.78], [1.9, 9.48, 16.7], [0.0, 7.58, 17.45], [1.9, 9.48, 18.19], [3.79, 11.37, 20.11], [1.9, 9.47, 20.91], [7.57, 7.58, 21.57], [1.89, 9.46, 23.67], [-0.01, 7.59, 24.08], [3.71, 10.64, 26.8], [7.58, 3.78, 6.5], [5.68, 1.88, 7.26], [3.78, 11.36, 8.0], [5.68, 1.9, 9.9], [3.79, 11.36, 10.64], [5.69, 1.9, 11.38], [7.58, 3.79, 13.3], [5.69, 1.9, 14.04], [3.79, 0.0, 14.78], [5.69, 1.9, 16.7], [3.79, 0.0, 17.45], [5.69, 1.9, 18.19], [7.58, 3.79, 20.11], [5.68, 1.89, 20.92], [3.79, 0.0, 21.58], [5.68, 1.88, 23.72], [3.8, 11.35, 24.12], [6.24, 3.94, 26.81], [7.58, 7.57, 6.5], [5.68, 5.67, 7.26], [3.78, 3.78, 8.0], [5.68, 5.69, 9.9], [3.79, 3.78, 10.64], [5.69, 5.69, 11.38], [7.58, 7.58, 13.3], [5.69, 5.69, 14.04], [3.79, 3.79, 14.78], [5.69, 5.69, 16.7], [3.79, 3.79, 17.45], [5.69, 5.69, 18.19], [7.58, 7.58, 20.11], [5.69, 5.68, 20.91], [3.79, 3.79, 21.57], [5.68, 5.68, 23.73], [3.73, 3.79, 24.08], [0.29, 7.08, 26.8], [7.58, 11.36, 6.5], [5.68, 9.46, 7.26], [3.78, 7.57, 8.0], [5.68, 9.48, 9.9], [3.79, 7.57, 10.64], [5.69, 9.48, 11.38], [7.58, 11.37, 13.3], [5.69, 9.48, 14.04], [3.79, 7.58, 14.78], [5.69, 9.48, 16.7], [3.79, 7.58, 17.45], [5.69, 9.48, 18.19], [7.58, 11.37, 20.11], [5.68, 9.48, 20.91], [3.8, 7.57, 21.57], [5.68, 9.48, 23.76], [3.79, 7.57, 24.06], [1.04, 0.22, 26.79], [5.83, 1.69, 39.55], [5.83, 4.53, 39.32], [4.56, 3.58, 37.24], [7.09, 2.63, 37.2], [5.82, 1.69, 34.89], [5.82, 4.53, 34.89], [4.55, 3.59, 32.6], [7.08, 2.63, 32.63], [5.8, 1.71, 30.32], [5.82, 4.53, 30.36], [4.55, 3.58, 27.88], [7.11, 2.59, 28.24], [5.83, 7.37, 39.55], [5.83, 10.21, 39.32], [4.56, 9.27, 37.24], [7.09, 8.32, 37.2], [5.82, 7.37, 34.89], [5.82, 10.22, 34.89], [4.56, 9.27, 32.59], [7.08, 8.33, 32.64], [5.84, 7.37, 30.29], [5.8, 10.24, 30.36], [4.56, 9.2, 27.87], [7.03, 8.48, 28.23], [0.77, 3.58, 39.55], [0.77, 6.42, 39.32], [7.09, 5.48, 37.24], [2.03, 4.53, 37.2], [0.76, 3.58, 34.89], [0.76, 6.43, 34.89], [7.08, 5.48, 32.6], [2.03, 4.53, 32.64], [0.77, 3.59, 30.29], [0.76, 6.44, 30.36], [7.06, 5.51, 27.82], [1.96, 4.64, 28.23], [0.77, 9.27, 39.55], [0.77, 0.74, 39.32], [7.09, 11.17, 37.24], [2.03, 10.21, 37.2], [0.76, 9.27, 34.89], [0.76, 0.74, 34.89], [7.08, 11.17, 32.6], [2.03, 10.22, 32.63], [0.77, 9.26, 30.31], [0.75, 0.73, 30.33], [7.06, 11.2, 28.04], [2.06, 10.26, 28.14], [3.3, 5.48, 39.55], [3.3, 8.32, 39.32], [2.03, 7.38, 37.24], [4.56, 6.42, 37.2], [3.29, 5.48, 34.89], [3.29, 8.32, 34.89], [2.03, 7.37, 32.6], [4.55, 6.43, 32.63], [3.29, 5.48, 30.3], [3.29, 8.34, 30.32], [1.99, 7.38, 27.86], [4.59, 6.35, 28.25], [3.3, 11.16, 39.55], [3.3, 2.63, 39.32], [2.03, 1.69, 37.24], [4.56, 0.74, 37.2], [3.29, 11.16, 34.89], [3.29, 2.64, 34.89], [2.03, 1.69, 32.59], [4.55, 0.74, 32.64], [3.28, 11.18, 30.28], [3.3, 2.64, 30.33], [1.96, 1.77, 27.72], [4.48, 0.71, 28.14]], "largest_force_eV_per_A": 0.045}, "notes_on_the_results": {"warnings": ["The slab of BaO₂ carries a field, by which its levels are put 0.20 eV higher at the interface than in its middle. The values are less sure for that.", "The joined cell has rearranged, moving an atom of O in BaO₂ by 4.0 Å, and another search could end elsewhere.", "The crystals have begun to react or mix, and the values include that. These atoms have lost at least half of their shortest bonds to their own crystal, and are bonded to the other: 6 O of BaO₂ (from O to Hf)."]}, "run_times": ["structure search with the learned potential PET-MAD and D3 (180 atoms): 668 s on 16 vCPUs (AMD EPYC).", "r²SCAN+rVV10 potentials and edges of a bulk crystal in our DFT code (3 atoms): 4 s on 16 vCPUs (Intel Xeon).", "HSE06 band edges of a bulk crystal in our DFT code (3 atoms): 8 s on 16 vCPUs (AMD EPYC).", "r²SCAN+rVV10 relaxation of a slab in our DFT code, 3 runs (72 to 180 atoms): 70 to 907 s each on 16 vCPUs (AMD EPYC, Intel Xeon).", "r²SCAN+rVV10 single point of a slab in our DFT code (180 atoms): 1,022 s on 60 vCPUs (Intel Xeon).", "r²SCAN+rVV10 single point of a slab in our DFT code, 2 runs (72 to 108 atoms): 54 to 152 s each on 16 vCPUs (AMD EPYC)."]}